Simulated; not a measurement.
{"material": "I4mm Pb₂ZrTiO₆(110) [perovskite (100)] on I-4 ZnGa₂Te₄(100)", "family": "junctions of semiconductors and insulators", "design": {"substrate": "ZnGa2Te4", "film": "Pb2ZrTiO6", "fit": 1}, "method": "One abrupt interface between two stoichiometric slabs in vacuum, at 0 K, with the film strained to the substrate. Indices are on the axes of each space group's standard setting. Each crystal was relaxed beforehand in r²SCAN+rVV10 in VASP. The learned potential PET-MAD ranked its faces and endings, and with D3 chose the arrangement, and but for magnetic metals and some other magnets set the film's thinning and inner displacements and each slab's far face, which DFT holds as they are. r²SCAN+rVV10 in our DFT code (PAW, 480 eV, dipole correction) relaxed up to 6 Å on each side of the interface, and the same atoms of each slab alone, for up to three pairs of endings. The values are those of the pair with the highest work of separation less the cost of its two cuts, which is the potential's less what the bare slabs gain in DFT. Band edges are those of the unstrained bulk crystals in HSE06, plus any spin–orbit shift, lined up by the atoms' potentials in each slab's middle, and followed to the interface along any field there. The spin–orbit shifts of Pb₂ZrTiO₆ are HSE06's own, on that build. They're how far the whole zone's edges move, against the mean potential, when the coupling is turned on. The spin–orbit shifts of ZnGa₂Te₄ are from r²SCAN in VASP.", "check_against_measurements": {"summary": "The valence offsets were compared with published measurements on 103 pairs, whatever face was measured, and the conduction offsets on 40, many of them derived from measured gaps. They were 0.91 and 0.93 eV off (root mean square). Half of the valence offsets were within 0.38 eV, but 19 missed by over 1 eV, and the worst by 3.9 eV. Sorted afterwards, those with a face that is said to be made neutral by a partly filled plane, or with a warning of a field, did no better than predicting no change, and those with a gap of over 6 eV were about 1.2 eV off. The work and the dipole are unchecked. About a fifth of the library was added after this comparison: most of its magnets, ordered alloys and semimetals, every crystal of over 24 atoms, and those with Pr, Nd or a noble gas.", "properties": {"valence offset": {"bar": "missed, with a mean error in a change of 0.92 eV, against a bar of 0.35 and 1.76 for predicting no change", "least_change_taken_as_resolved": "0.95 eV"}, "conduction offset": {"bar": "missed, with a mean error in a change of 0.70 eV, against a bar of 0.35 and 1.42 for predicting no change", "least_change_taken_as_resolved": "0.95 eV"}}}, "known_limit": "Our DFT code often warns that a k-mesh, which is shifted off Γ, lacks the crystal's symmetry. For 107 bulk crystals with that warning, the HSE06 gaps were within 0.1 eV of VASP's. Its effect on the slabs is untested.", "warnings": ["Pb₂ZrTiO₆ is a small ordered cell, which stands for a crystal whose mixed atoms are usually disordered. Its gap and band edges may differ from a random one's by a few tenths of an eV.", "Nothing tests how far the two crystals would react in time, or whether this interface could be grown. Other faces, endings or oxygen contents can give very different values."], "caution": "Some of these results are doubtful; see the notes after them.", "substrate": {"formula": "ZnGa2Te4", "space_group": "I-4", "lattice_lengths_A": [5.977, 5.977, 11.822], "face": "(100)", "cells_in_the_ending": 1, "outer_planes_before_relaxing": "Te₂, ZnGa₂ at 1.6 Å, Te₄ at 3.1 Å (the cut goes through a plane of Te₄, and leaves it partly filled, with Te₂)", "on_the_relaxed_bare_face": "each element's outermost atom lies at a depth of 0.0 Å for Te, 1.5 Å for Ga and 2.0 Å for Zn", "hse06_gap_eV": 1.54, "r2scan_rvv10_gap_without_spin_orbit_coupling_eV": 1.39, "spin_orbit_coupling_included": true, "bare_ionisation_energy_eV": 5.7, "bare_electron_affinity_eV": 4.16}, "film": {"formula": "Pb2ZrTiO6", "space_group": "I4mm", "lattice_lengths_A": [5.683, 5.683, 8.287], "face": "(110)", "cells_in_the_ending": 1, "outer_planes_before_relaxing": "ZrTiO₄, Pb₂O₂ at 2.0 Å", "on_the_relaxed_bare_face": "each element's outermost atom lies at a depth of 0.0 Å for O, 0.3 Å for Zr, 0.4 Å for Ti and 1.9 Å for Pb", "note": "The lattice lengths are the unstrained crystal's, and the bare levels the strained film's.", "hse06_gap_eV": 3.11, "r2scan_rvv10_gap_without_spin_orbit_coupling_eV": 2.58, "spin_orbit_coupling_included": true, "bare_ionisation_energy_eV": 6.04, "bare_electron_affinity_eV": 2.92}, "fit": "2 cells of Pb₂ZrTiO₆(110) on 1 of ZnGa₂Te₄(100), with [1-11] along [010], in 70.7 Å² and 156 atoms; the film is strained by +4.7% and +1.3% in the plane and −1.8% along its normal", "values": {"valence_offset_eV": -0.12, "conduction_offset_eV": 1.45, "work_of_separation_J_per_m2": 0.29, "shortest_distance_across_A": 2.99, "interface_dipole_eV": 0.22, "alignment": "between types I and II, as the two valence edges are nearly level"}, "standard_errors": {}, "definitions": {"valence_offset_eV": "The film's valence edge less the substrate's.", "conduction_offset_eV": "The film's conduction edge less the substrate's.", "work_of_separation_J_per_m2": "The energy to part the interface into two relaxed slabs, with the film still strained.", "shortest_distance_across_A": "The shortest distance between an atom of the substrate and one of the film.", "interface_dipole_eV": "How far joining raises the film's levels against the substrate's, from where a common vacuum level puts them."}, "search": ["the learned potential PET-MAD, with D3's dispersion, relaxed 64 placings of 2 pairs of endings, and has a work of separation of 0.34 J/m² for this one", "ZnGa₂Te₄ ends, before relaxing and in one cell of its face, in Te₂, ZnGa₂ at 1.6 Å, Te₄ at 3.1 Å (the cut goes through a plane of Te₄, and leaves it partly filled, with Te₂)", "Pb₂ZrTiO₆ ends, before relaxing and in one cell of its face, in ZrTiO₄, Pb₂O₂ at 2.0 Å", "Pb₂ZrTiO₆'s indices are on its ordered cell's axes, and its (110) is the (100) face of its parent perovskite"], "other_endings": ["in the same DFT with Pb₂ZrTiO₆ ending in Pb₂O₂, ZrTiO₄ at 2.1 Å, which ranks 0.10 J/m² behind: valence offset +0.01 eV, conduction offset +1.59 eV, dipole +0.01 eV and work of separation 0.21 J/m², with a bare ionisation energy of 5.70 eV for Pb₂ZrTiO₆ and O–Te nearest across (its joined cell's furthest atom, of Ga, moved 0.71 Å; less sure, for a slab that may have changed form)"], "bonding": "shortest distance across 2.99 Å (O–Te, the film's atom first); contacts within 1.17 times their covalent radii and 0.7 Å of both atoms' shortest: Ti–Te 1.4 per nm² at 3.11 Å, Zr–Te 1.4 per nm² at 3.19 Å", "structure": {"cell_A": [[5.977, 0.0, 0.0], [0.0, 11.822, 0.0], [0.0, 0.0, 60.48]], "symbols": "Te Te Zn Ga Ga Te Te Te Te Zn Ga Ga Te Te Te Te Zn Ga Ga Te Te Te Te Zn Ga Ga Te Te Te Te Zn Ga Ga Te Te Te Te Zn Ga Ga Te Te Te Te Zn Ga Ga Te Te Te Te Zn Ga Ga Te Te O Pb Pb O Zr Ti O O O O O Pb Pb O Zr Ti O O O O O Pb Pb O Zr Ti O O O O O Pb Pb O Zr Ti O O O O O Pb Pb O Zr Ti O O O O O Pb Pb O Zr Ti O O O O O Pb Pb O Zr Ti O O O O O Pb Pb O Zr Ti O O O O O Pb Pb O Zr Ti O O O O O Pb Pb O Zr Ti O O O O", "substrate_atoms": 56, "positions_from_the_learned_potential_A": [[4.54, 7.31, 7.91], [1.43, 10.42, 8.0], [3.37, 6.39, 9.93], [2.61, 11.37, 10.0], [5.94, 8.8, 9.42], [1.42, 1.61, 11.0], [4.58, 4.33, 11.03], [4.48, 10.18, 11.26], [1.5, 7.57, 11.27], [0.01, 0.04, 12.65], [0.01, 5.9, 12.64], [3.0, 2.97, 12.64], [4.4, 7.49, 14.04], [1.6, 10.25, 14.05], [1.39, 4.33, 14.22], [4.57, 1.58, 14.24], [2.99, 5.91, 15.63], [2.99, 11.82, 15.63], [5.98, 8.87, 15.63], [1.41, 1.58, 17.02], [4.58, 4.33, 17.04], [4.38, 10.25, 17.21], [1.58, 7.49, 17.23], [5.98, 11.82, 18.62], [5.98, 5.91, 18.62], [2.99, 2.96, 18.62], [4.4, 7.49, 20.01], [1.6, 10.25, 20.03], [1.39, 4.33, 20.2], [4.57, 1.58, 20.22], [2.99, 5.91, 21.61], [2.99, 11.82, 21.61], [5.98, 8.87, 21.61], [1.41, 1.58, 23.0], [4.58, 4.33, 23.02], [4.38, 10.25, 23.19], [1.58, 7.49, 23.21], [5.98, 11.82, 24.6], [5.98, 5.91, 24.6], [2.99, 2.96, 24.6], [4.4, 7.49, 25.99], [1.6, 10.25, 26.01], [1.39, 4.33, 26.18], [4.57, 1.58, 26.19], [2.96, 5.96, 27.55], [3.0, 11.8, 27.57], [5.96, 8.89, 27.58], [1.48, 1.64, 28.93], [4.45, 4.3, 28.98], [4.38, 10.23, 29.2], [1.6, 7.56, 29.24], [5.64, 0.44, 30.3], [0.35, 5.53, 30.17], [3.01, 2.86, 30.75], [1.28, 4.24, 32.15], [4.22, 1.18, 32.27], [1.62, 10.82, 52.57], [1.62, 2.66, 52.47], [5.23, 11.61, 52.44], [5.3, 2.09, 52.46], [2.12, 11.21, 50.64], [4.92, 2.4, 50.64], [0.36, 0.46, 50.55], [3.62, 3.69, 50.66], [0.62, 3.39, 50.5], [3.57, 0.77, 50.73], [5.01, 2.0, 48.7], [5.15, 11.46, 48.67], [1.87, 2.61, 48.5], [1.93, 10.91, 48.56], [4.92, 2.34, 46.66], [1.96, 11.31, 46.66], [3.35, 3.56, 46.66], [0.52, 0.61, 46.66], [3.44, 0.62, 46.66], [0.57, 3.56, 46.66], [2.0, 10.9, 44.76], [1.9, 2.62, 44.8], [4.88, 11.48, 44.57], [4.98, 2.03, 44.61], [1.93, 11.21, 42.71], [4.95, 2.44, 42.72], [0.36, 0.61, 42.71], [3.51, 3.56, 42.72], [0.45, 3.57, 42.72], [3.56, 0.61, 42.72], [4.98, 2.03, 40.82], [4.88, 11.49, 40.85], [1.9, 2.61, 40.62], [1.99, 10.9, 40.67], [4.99, 2.42, 38.79], [1.84, 11.31, 38.79], [3.37, 3.6, 38.86], [0.45, 0.64, 38.87], [3.33, 0.58, 38.7], [0.55, 3.66, 38.79], [1.67, 10.85, 36.87], [2.21, 2.48, 36.55], [4.64, 11.44, 36.62], [4.87, 2.06, 36.76], [1.7, 11.12, 34.93], [5.12, 2.38, 34.95], [0.23, 0.7, 34.84], [3.61, 3.57, 34.83], [0.48, 3.54, 35.02], [3.19, 0.64, 35.13], [1.62, 4.91, 52.57], [1.62, 8.57, 52.47], [5.23, 5.7, 52.44], [5.3, 8.01, 52.46], [2.12, 5.3, 50.64], [4.92, 8.31, 50.64], [0.36, 6.38, 50.55], [3.62, 9.6, 50.66], [0.62, 9.31, 50.5], [3.57, 6.69, 50.73], [5.01, 7.91, 48.7], [5.15, 5.55, 48.67], [1.87, 8.52, 48.5], [1.93, 5.0, 48.56], [4.92, 8.25, 46.66], [1.96, 5.39, 46.66], [3.35, 9.48, 46.66], [0.52, 6.52, 46.66], [3.44, 6.53, 46.66], [0.57, 9.47, 46.66], [2.0, 4.99, 44.76], [1.9, 8.53, 44.8], [4.88, 5.57, 44.57], [4.98, 7.94, 44.61], [1.93, 5.3, 42.71], [4.95, 8.35, 42.72], [0.36, 6.52, 42.71], [3.51, 9.48, 42.72], [0.45, 9.49, 42.72], [3.56, 6.52, 42.72], [4.98, 7.95, 40.82], [4.88, 5.57, 40.85], [1.9, 8.53, 40.62], [1.99, 4.99, 40.67], [4.87, 8.23, 38.78], [2.09, 5.33, 38.74], [3.32, 9.45, 38.74], [0.66, 6.55, 38.63], [3.51, 6.52, 38.86], [0.55, 9.45, 38.87], [2.2, 5.06, 36.81], [1.77, 8.41, 36.97], [5.52, 5.46, 36.47], [5.07, 8.1, 36.72], [2.43, 5.42, 34.83], [4.77, 8.45, 34.96], [0.82, 6.51, 34.94], [3.37, 9.59, 34.93], [0.27, 9.52, 34.6], [3.88, 6.75, 34.61]], "relaxed_positions_A": [[4.54, 7.31, 7.91], [1.43, 10.42, 8.0], [3.37, 6.39, 9.93], [2.61, 11.37, 10.0], [5.94, 8.8, 9.42], [1.42, 1.61, 11.0], [4.58, 4.33, 11.03], [4.48, 10.18, 11.26], [1.5, 7.57, 11.27], [0.01, 0.04, 12.65], [0.01, 5.9, 12.64], [3.0, 2.97, 12.64], [4.4, 7.49, 14.04], [1.6, 10.25, 14.05], [1.39, 4.33, 14.22], [4.57, 1.58, 14.24], [2.99, 5.91, 15.63], [2.99, 11.82, 15.63], [5.98, 8.87, 15.63], [1.41, 1.58, 17.02], [4.58, 4.33, 17.04], [4.38, 10.25, 17.21], [1.58, 7.49, 17.23], [5.98, 11.82, 18.62], [5.98, 5.91, 18.62], [2.99, 2.96, 18.62], [4.4, 7.49, 20.01], [1.6, 10.25, 20.03], [1.39, 4.33, 20.2], [4.57, 1.58, 20.22], [2.99, 5.91, 21.61], [2.99, 11.82, 21.61], [5.98, 8.87, 21.61], [1.41, 1.58, 23.0], [4.58, 4.33, 23.02], [4.38, 10.25, 23.19], [1.58, 7.49, 23.21], [5.98, 11.82, 24.6], [5.98, 5.91, 24.6], [2.99, 2.96, 24.6], [4.4, 7.49, 25.99], [1.6, 10.25, 26.01], [1.39, 4.33, 26.18], [4.57, 1.58, 26.19], [2.96, 5.96, 27.58], [2.98, 11.8, 27.6], [5.96, 8.88, 27.59], [1.47, 1.65, 28.91], [4.44, 4.31, 29.01], [4.4, 10.24, 29.2], [1.58, 7.55, 29.25], [5.63, 0.49, 30.31], [0.37, 5.48, 30.22], [3.0, 2.84, 30.78], [1.26, 4.19, 32.2], [4.17, 1.14, 32.28], [1.64, 10.84, 52.57], [1.64, 2.68, 52.47], [5.25, 11.63, 52.44], [5.32, 2.12, 52.46], [2.14, 11.23, 50.64], [4.94, 2.42, 50.64], [0.38, 0.48, 50.55], [3.64, 3.71, 50.66], [0.64, 3.41, 50.51], [3.59, 0.79, 50.73], [5.03, 2.02, 48.7], [5.17, 11.48, 48.67], [1.89, 2.63, 48.51], [1.95, 10.93, 48.56], [4.94, 2.36, 46.66], [1.98, 11.33, 46.66], [3.37, 3.59, 46.66], [0.54, 0.63, 46.66], [3.46, 0.64, 46.67], [0.59, 3.58, 46.66], [2.01, 10.92, 44.76], [1.91, 2.64, 44.8], [4.9, 11.5, 44.57], [5.0, 2.05, 44.61], [1.95, 11.23, 42.72], [4.97, 2.46, 42.72], [0.38, 0.63, 42.72], [3.53, 3.58, 42.72], [0.47, 3.6, 42.72], [3.58, 0.63, 42.72], [5.0, 2.06, 40.82], [4.9, 11.51, 40.85], [1.91, 2.63, 40.62], [2.01, 10.92, 40.67], [5.01, 2.45, 38.8], [1.83, 11.32, 38.8], [3.39, 3.62, 38.85], [0.44, 0.65, 38.86], [3.32, 0.59, 38.66], [0.57, 3.68, 38.77], [1.65, 10.86, 36.87], [2.23, 2.5, 36.57], [4.6, 11.45, 36.67], [4.87, 2.08, 36.76], [1.67, 11.11, 34.94], [5.14, 2.37, 34.97], [0.21, 0.71, 34.8], [3.63, 3.55, 34.77], [0.51, 3.53, 35.02], [3.18, 0.63, 35.11], [1.64, 4.93, 52.57], [1.64, 8.6, 52.47], [5.25, 5.72, 52.44], [5.32, 8.03, 52.46], [2.14, 5.32, 50.64], [4.94, 8.33, 50.64], [0.38, 6.4, 50.55], [3.64, 9.62, 50.66], [0.64, 9.33, 50.51], [3.59, 6.71, 50.73], [5.03, 7.93, 48.7], [5.17, 5.57, 48.67], [1.89, 8.54, 48.51], [1.95, 5.02, 48.56], [4.94, 8.28, 46.66], [1.98, 5.41, 46.66], [3.37, 9.5, 46.66], [0.54, 6.54, 46.66], [3.46, 6.55, 46.67], [0.59, 9.49, 46.66], [2.01, 5.01, 44.76], [1.91, 8.55, 44.8], [4.9, 5.59, 44.57], [5.0, 7.96, 44.61], [1.95, 5.32, 42.72], [4.97, 8.37, 42.72], [0.38, 6.54, 42.72], [3.53, 9.5, 42.72], [0.47, 9.51, 42.72], [3.58, 6.54, 42.72], [5.0, 7.97, 40.82], [4.9, 5.6, 40.85], [1.91, 8.55, 40.62], [2.01, 5.01, 40.67], [4.9, 8.24, 38.78], [2.13, 5.33, 38.76], [3.35, 9.47, 38.7], [0.69, 6.57, 38.61], [3.53, 6.54, 38.85], [0.57, 9.47, 38.86], [2.24, 5.06, 36.81], [1.82, 8.42, 37.01], [5.61, 5.49, 36.46], [5.1, 8.12, 36.7], [2.53, 5.42, 34.85], [4.77, 8.49, 34.94], [0.9, 6.48, 34.88], [3.35, 9.6, 34.93], [0.25, 9.54, 34.52], [3.95, 6.77, 34.55]], "largest_force_eV_per_A": 0.055}, "notes_on_the_results": {"warnings": ["ZnGa₂Te₄'s bare levels, and so the dipole, are those of its partly filled plane, and may be far from a real surface's. So may the line-up, where the crystals hardly bond.", "The slab of Pb₂ZrTiO₆ carries a field, by which its levels are put 0.12 eV lower at the interface than in its middle. The values are less sure for that.", "In the slab of Pb₂ZrTiO₆, the elements' potentials have shifted from the bulk's by amounts that differ by 0.36 eV, and their mean places its edges.", "In the joined cell, through much of the slab of Pb₂ZrTiO₆, some distances between neighbours have changed by about 0.4 Å beyond any strain, so it may no longer have the structure that is named.", "The comparison with measurements had no search of the whole zone, and took every spin–orbit shift from r²SCAN, so it doesn't test how the edges of Pb₂ZrTiO₆ are found here."]}, "run_times": ["structure search with the learned potential PET-MAD and D3 (156 atoms): 560 s on 16 vCPUs (AMD EPYC).", "r²SCAN+rVV10 potentials and edges of a bulk crystal in our DFT code, 2 runs (7 to 10 atoms): 7 s each on 16 vCPUs (AMD EPYC).", "HSE06 band edges of a bulk crystal in our DFT code, 2 runs (7 to 10 atoms): 13 to 39 s each on 16 vCPUs (AMD EPYC, Intel Xeon).", "r²SCAN+rVV10 relaxation of a slab in our DFT code, 5 runs (56 to 156 atoms): 69 to 1,133 s each on 16 vCPUs (AMD EPYC, Intel Xeon).", "r²SCAN+rVV10 single point of a slab in our DFT code, 5 runs (56 to 156 atoms): 34 to 599 s each on 16 vCPUs (AMD EPYC, Intel Xeon).", "HSE06 band edges of ZnGa₂Te₄, at listed points and over the zone, in our DFT code (7 atoms): 18 s on 16 vCPUs (Intel Xeon).", "HSE06 band edges of Pb₂ZrTiO₆, at listed points and over the zone, in our DFT code (10 atoms): 21 s on 16 vCPUs (AMD EPYC).", "HSE06 band edges of Pb₂ZrTiO₆ over the zone, without and with spin–orbit coupling, each started from r²SCAN, in our DFT code (10 atoms): 351 s on 16 vCPUs (Intel Xeon)."]}